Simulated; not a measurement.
{"material": "C2/m CuAl(11-2) on P6₃/mmc WS₂(0001)", "family": "metals on semiconductors and insulators", "design": {"substrate": "WS2", "film": "CuAl", "fit": 1}, "method": "One abrupt interface between two stoichiometric slabs in vacuum, at 0 K, with the film strained to the substrate. Each crystal was relaxed beforehand in r²SCAN+rVV10 in VASP. The learned potential PET-MAD ranked its faces and endings, and with D3 chose the arrangement, and but for a ferromagnet set the film's thinning and inner displacements and each slab's far face, which DFT holds as they are. r²SCAN+rVV10 in our DFT code (PAW, 480 eV, dipole correction) relaxed up to 6 Å on each side of the interface, and the same atoms of each slab alone, for up to three pairs of endings. The values are those of the pair with the highest work of separation less what its two cuts cost in the potential. Band edges are those of the unstrained bulk crystals in HSE06, plus any spin–orbit shift from r²SCAN in VASP, lined up by the atoms' potentials in each slab's middle, and followed to the interface along any field there.", "check_against_measurements": {"summary": "The barriers were compared with published measurements on 249 pairs, whatever face was measured and with a pair's two barriers related by its measured gap, and were 0.45 eV off for electrons and 0.53 for holes (root mean square), with the largest misses on wide gaps. Their differences between two substrates under one metal beat predicting none, though for electrons only narrowly without the gaps of over 5 eV, but those between two metals on one substrate didn't: they were 0.44 eV off against 0.38, though 70% of those measured at 0.2 eV or more had the right sign. The works were compared with those of 62 pairs, mostly from liquid drops on ceramics or glass and then raised by 28% (the median by which the solid metals' calculated surface energies exceed their liquids' measured surface tensions), and were 0.76 J/m² too high on average, most of all on nitrides, SiC and diamond, and their differences were worse than predicting none (1.04 against 0.54 J/m²). The dipole is unchecked. Where two metals' barriers were calculated to differ by 0.65 eV or more, the measured difference was typically a third of that, so a ranking of metals is the calculation's, and may not hold in real contacts. The 25 electron barriers that were calculated at 0.6 eV or less, with 1.5 eV or more for holes, were 0.5 eV too low on average. About a fifth of the library was added after this comparison: most of its magnets, ordered alloys and semimetals, every crystal of over 24 atoms, and those with Pr, Nd or a noble gas. Eleven electron barriers with those metals, seven of them Cr's, were then 0.77 eV off, or 0.43 without Cr on BN, which was 2.2 eV too low. Three more were stopped unfinished.", "properties": {"electron barrier": {"bar": "missed, with an error in a change of substrate of 0.63 eV, against a bar of 0.40 and 1.31 for predicting no change", "least_change_taken_as_resolved": "0.65 eV"}, "hole barrier": {"bar": "missed, with an error in a change of substrate of 0.80 eV, against a bar of 0.40 and 1.71 for predicting no change", "least_change_taken_as_resolved": "0.8 eV"}}, "failed": {"a barrier's change between two metals on one substrate": "an error of 0.44 eV, against a bar of 0.40 and 0.38 for predicting no change", "work of separation": "an error in a change of 1.04 J/m², against a bar of 0.45 and 0.54 for predicting no change"}}, "known_limit": "Against measurements of liquid metals on crystals with a gap, this method's works of separation did worse than predicting no change. They are those of ideal, clean faces, and can be many times the measured ones, above all on diamond, SiC and nitrides. Where a line on other endings gives only their values, their warnings weren't printed. Such an ending may have a field, charge in its bands, next to no gap or rearranged atoms, as about half of those in a test of junctions did.", "warnings": ["Nothing tests whether the two crystals would react, or whether this interface could be grown. Other faces, endings or oxygen contents can give very different values."], "substrate": {"formula": "WS2", "space_group": "P6_3/mmc", "lattice_lengths_A": [3.167, 3.167, 12.419], "face": "(0001)", "cells_in_the_ending": 1, "outer_planes_before_relaxing": "S, W at 1.6 Å", "hse06_gap_eV": 1.5, "spin_orbit_coupling_included": true, "bare_ionisation_energy_eV": 5.46, "bare_electron_affinity_eV": 3.95}, "film": {"formula": "CuAl", "space_group": "C2/m", "lattice_lengths_A": [11.932, 4.062, 6.834], "face": "(11-2)", "cells_in_the_ending": 1, "outer_planes_before_relaxing": "Cu, CuAl at 0.6 Å, CuAl₂ at 1.1 Å, CuAl at 1.5 Å", "bare_work_function_eV": 4.36}, "fit": "2 cells of CuAl(11-2) on 12 of WS₂(0001), with [1-10] along [11-20], in 104.3 Å² and 244 atoms; the film is strained by +0.5% and −3.6% in the plane and +1.2% along its normal", "values": {"electron_barrier_eV": 0.48, "hole_barrier_eV": 1.03, "work_of_separation_J_per_m2": 0.57, "shortest_distance_across_A": 2.3, "interface_dipole_eV": -0.07}, "standard_errors": {}, "definitions": {"electron_barrier_eV": "The substrate's conduction edge less the Fermi level.", "hole_barrier_eV": "The Fermi level less the substrate's valence edge.", "work_of_separation_J_per_m2": "The energy to part the interface into two relaxed slabs, with the film still strained.", "shortest_distance_across_A": "The shortest distance between an atom of the substrate and one of the film.", "interface_dipole_eV": "How far joining raises the film's levels against the substrate's, from where a common vacuum level puts them."}, "search": ["the learned potential PET-MAD, with D3's dispersion, relaxed 48 placings of 3 pairs of endings, and has a work of separation of 0.95 J/m² for this one", "WS₂ ends, before relaxing and in one cell of its face, in S, W at 1.6 Å", "CuAl ends, before relaxing and in one cell of its face, in Cu, CuAl at 0.6 Å, CuAl₂ at 1.1 Å, CuAl at 1.5 Å"], "other_endings": ["in the same DFT with CuAl ending in CuAl, CuAl₂ at 0.6 Å, CuAl at 0.9 Å, CuAl at 1.4 Å, which ranks 0.05 J/m² behind: electron barrier 0.51 eV, hole barrier 1.00 eV, dipole −0.02 eV and work of separation 0.51 J/m²", "in the same DFT with CuAl ending in Cu, Cu at 0.6 Å, CuAl at 1.1 Å, CuAl₂ at 1.7 Å, which ranks 0.06 J/m² behind: electron barrier 0.47 eV, hole barrier 1.03 eV, dipole −0.19 eV and work of separation 0.66 J/m²"], "bonding": "shortest distance across 2.30 Å (Cu–S, the film's atom first); contacts within 1.17 times their covalent radii and 0.7 Å of both atoms' shortest: Cu–S 3.8 per nm² at 2.30–2.60 Å", "structure": {"cell_A": [[-6.335, 0.0, 0.0], [0.0, -16.458, 0.0], [0.0, 0.0, 50.4]], "symbols": "S W S S W S S W S S W S S W S S W S S W S S W S S W S S W S S W S S W S S W S S W S S W S S W S S W S S W S S W S S W S S W S S W S S W S S W S S W S S W S S W S S W S S W S S W S S W S S W S S W S S W S S W S S W S S W S S W S S W S S W S S W S S W S S W S S W S S W S S W S S W S S W S Cu Al Al Cu Al Cu Al Al Cu Cu Cu Al Al Cu Al Cu Al Al Cu Cu Cu Al Al Cu Al Cu Al Al Cu Cu Cu Al Al Cu Al Cu Al Al Cu Cu Cu Al Al Cu Al Cu Al Al Cu Cu Cu Al Al Cu Al Cu Al Al Cu Cu Cu Al Al Cu Al Cu Al Al Cu Cu Cu Al Al Cu Al Cu Al Al Cu Cu Cu Al Al Cu Al Cu Al Al Cu Cu Cu Al Al Cu Al Cu Al Al Cu Cu", "substrate_atoms": 144, "positions_from_the_learned_potential_A": [[-3.17, -12.8, 7.46], [-4.75, -11.89, 9.02], [-3.17, -12.8, 10.59], [-4.75, -11.89, 13.64], [-3.17, -12.8, 15.2], [-4.75, -11.89, 16.76], [-3.17, -12.8, 19.85], [-4.75, -11.89, 21.41], [-3.17, -12.8, 22.97], [-4.8, -11.87, 26.03], [-3.22, -12.8, 27.59], [-4.83, -11.89, 29.16], [-6.33, -12.8, 7.46], [-1.58, -11.89, 9.02], [-6.33, -12.8, 10.59], [-1.58, -11.89, 13.64], [0.0, -12.8, 15.2], [-1.58, -11.89, 16.76], [0.0, -12.8, 19.85], [-1.58, -11.89, 21.41], [0.0, -12.8, 22.97], [-1.63, -11.87, 26.03], [-0.06, -12.8, 27.58], [-1.64, -11.92, 29.16], [-1.58, -10.06, 7.46], [-3.17, -9.14, 9.02], [-1.58, -10.06, 10.59], [-3.17, -9.14, 13.64], [-1.58, -10.06, 15.2], [-3.17, -9.14, 16.76], [-1.58, -10.06, 19.85], [-3.17, -9.14, 21.41], [-1.58, -10.06, 22.97], [-3.19, -9.14, 26.05], [-1.63, -10.07, 27.63], [-3.21, -9.15, 29.2], [-3.17, -7.32, 7.46], [-4.75, -6.4, 9.02], [-3.17, -7.31, 10.59], [-4.75, -6.4, 13.64], [-3.17, -7.31, 15.2], [-4.75, -6.4, 16.76], [-3.17, -7.31, 19.85], [-4.75, -6.4, 21.41], [-3.17, -7.31, 22.97], [-4.74, -6.4, 26.06], [-3.16, -7.33, 27.63], [-4.72, -6.37, 29.18], [-4.75, -10.06, 7.46], [-0.0, -9.14, 9.02], [-4.75, -10.06, 10.59], [-6.33, -9.14, 13.64], [-4.75, -10.06, 15.2], [-6.33, -9.14, 16.76], [-4.75, -10.06, 19.85], [-6.33, -9.14, 21.41], [-4.75, -10.06, 22.97], [-0.03, -9.14, 26.06], [-4.78, -10.05, 27.62], [-0.04, -9.15, 29.18], [-6.33, -7.32, 7.46], [-1.58, -6.4, 9.02], [-6.33, -7.31, 10.59], [-1.58, -6.4, 13.64], [0.0, -7.31, 15.2], [-1.58, -6.4, 16.76], [0.0, -7.31, 19.85], [-1.58, -6.4, 21.41], [0.0, -7.31, 22.97], [-1.57, -6.4, 26.06], [-6.33, -7.31, 27.62], [-1.58, -6.39, 29.19], [-1.58, -4.57, 7.46], [-3.17, -3.66, 9.02], [-1.58, -4.57, 10.59], [-3.17, -3.66, 13.64], [-1.58, -4.57, 15.2], [-3.17, -3.66, 16.76], [-1.58, -4.57, 19.85], [-3.17, -3.66, 21.41], [-1.58, -4.57, 22.97], [-3.12, -3.68, 26.04], [-1.54, -4.56, 27.63], [-3.12, -3.63, 29.16], [-3.17, -1.83, 7.46], [-4.75, -0.92, 9.02], [-3.17, -1.83, 10.59], [-4.75, -0.91, 13.64], [-3.17, -1.83, 15.2], [-4.75, -0.91, 16.76], [-3.17, -1.83, 19.85], [-4.75, -0.91, 21.41], [-3.17, -1.83, 22.97], [-4.74, -0.94, 26.0], [-3.14, -1.83, 27.58], [-4.71, -0.89, 29.14], [-4.75, -4.57, 7.46], [-0.0, -3.66, 9.02], [-4.75, -4.57, 10.59], [-6.33, -3.66, 13.64], [-4.75, -4.57, 15.2], [-6.33, -3.66, 16.76], [-4.75, -4.57, 19.85], [-6.33, -3.66, 21.41], [-4.75, -4.57, 22.97], [-6.3, -3.66, 26.05], [-4.71, -4.56, 27.61], [-6.26, -3.64, 29.2], [-6.33, -1.83, 7.46], [-1.58, -0.92, 9.02], [-6.33, -1.83, 10.59], [-1.58, -0.91, 13.64], [0.0, -1.83, 15.2], [-1.58, -0.91, 16.76], [0.0, -1.83, 19.85], [-1.58, -0.91, 21.41], [0.0, -1.83, 22.97], [-1.56, -0.93, 26.01], [-6.31, -1.83, 27.6], [-1.56, -0.9, 29.14], [-1.58, -15.54, 7.46], [-3.17, -14.63, 9.02], [-1.58, -15.54, 10.59], [-3.17, -14.63, 13.64], [-1.58, -15.54, 15.2], [-3.17, -14.63, 16.76], [-1.58, -15.54, 19.85], [-3.17, -14.63, 21.41], [-1.58, -15.54, 22.97], [-3.2, -14.61, 25.98], [-1.62, -15.55, 27.55], [-3.22, -14.64, 29.12], [-4.75, -15.54, 7.46], [-0.0, -14.63, 9.02], [-4.75, -15.54, 10.59], [-6.33, -14.63, 13.64], [-4.75, -15.54, 15.2], [-6.33, -14.63, 16.76], [-4.75, -15.54, 19.85], [-6.33, -14.63, 21.41], [-4.75, -15.54, 22.97], [-0.03, -14.63, 26.0], [-4.76, -15.55, 27.54], [-0.03, -14.66, 29.09], [-2.13, -6.55, 42.94], [-1.54, -0.6, 42.6], [-2.01, -4.22, 42.59], [-3.53, -2.15, 42.45], [-4.05, -16.11, 42.58], [-4.22, -5.44, 42.2], [-5.64, -3.49, 42.1], [-0.04, -6.62, 41.78], [-5.66, -1.05, 41.61], [-1.32, -2.46, 41.09], [-3.38, -3.73, 40.48], [-2.63, -6.23, 40.45], [-3.37, -1.28, 40.15], [-4.81, -7.52, 39.98], [-5.19, -5.09, 39.83], [-5.58, -2.66, 39.61], [-0.67, -0.62, 39.56], [-1.41, -4.0, 39.12], [-0.63, -6.44, 39.08], [-2.66, -16.04, 38.52], [-4.68, -0.92, 37.98], [-3.93, -3.36, 37.96], [-4.66, -6.72, 37.57], [-6.09, -4.71, 37.42], [-0.15, -2.26, 37.28], [-0.53, -16.28, 37.12], [-1.97, -6.04, 36.98], [-2.7, -1.17, 36.59], [-1.94, -3.61, 36.57], [-3.99, -4.96, 36.01], [-6.01, -6.31, 35.45], [-5.22, -0.56, 35.4], [-5.99, -3.9, 35.0], [-1.05, -1.86, 34.92], [-1.44, -15.91, 34.73], [-1.9, -5.26, 34.57], [-3.29, -3.21, 34.45], [-4.05, -6.56, 34.06], [-3.26, -0.8, 33.99], [-5.35, -2.11, 33.39], [-1.07, -3.49, 32.96], [-0.25, -5.95, 32.88], [-1.08, -1.12, 32.39], [-2.41, -7.29, 32.4], [-2.74, -4.88, 32.05], [-3.21, -2.48, 32.08], [-4.6, -0.41, 31.79], [-5.35, -3.82, 31.61], [-4.61, -6.22, 31.49], [-0.33, -7.57, 31.0], [-2.13, -14.77, 42.94], [-1.54, -8.83, 42.6], [-2.01, -12.45, 42.59], [-3.53, -10.38, 42.45], [-4.05, -7.88, 42.58], [-4.22, -13.67, 42.2], [-5.64, -11.72, 42.1], [-0.04, -14.85, 41.78], [-5.66, -9.28, 41.61], [-1.32, -10.68, 41.09], [-3.38, -11.96, 40.48], [-2.63, -14.46, 40.45], [-3.37, -9.51, 40.15], [-4.81, -15.75, 39.98], [-5.19, -13.32, 39.83], [-5.58, -10.89, 39.61], [-0.67, -8.84, 39.56], [-1.41, -12.23, 39.12], [-0.63, -14.67, 39.08], [-2.66, -7.81, 38.52], [-4.68, -9.15, 37.98], [-3.93, -11.59, 37.96], [-4.66, -14.95, 37.57], [-6.09, -12.94, 37.42], [-0.15, -10.49, 37.28], [-0.53, -8.05, 37.12], [-1.97, -14.27, 36.98], [-2.7, -9.4, 36.59], [-1.94, -11.84, 36.57], [-3.96, -13.18, 36.03], [-5.99, -14.55, 35.46], [-5.22, -8.76, 35.41], [-5.95, -12.12, 35.03], [-1.03, -10.09, 34.94], [-1.46, -7.67, 34.75], [-1.85, -13.47, 34.59], [-3.25, -11.45, 34.45], [-3.99, -14.79, 34.1], [-3.25, -9.02, 34.07], [-5.27, -10.35, 33.43], [-0.92, -11.7, 32.94], [-0.16, -14.1, 32.94], [-1.0, -9.31, 32.52], [-2.36, -15.49, 32.43], [-2.59, -13.07, 32.04], [-3.07, -10.64, 32.13], [-4.56, -8.6, 31.94], [-5.08, -12.05, 31.65], [-4.48, -14.45, 31.62], [-0.3, -15.64, 31.13]], "relaxed_positions_A": [[-3.17, -12.8, 7.46], [-4.75, -11.89, 9.02], [-3.17, -12.8, 10.59], [-4.75, -11.89, 13.64], [-3.17, -12.8, 15.2], [-4.75, -11.89, 16.76], [-3.17, -12.8, 19.85], [-4.75, -11.89, 21.41], [-3.17, -12.8, 22.97], [-4.78, -11.88, 26.04], [-3.2, -12.81, 27.59], [-4.81, -11.9, 29.17], [-6.33, -12.8, 7.46], [-1.58, -11.89, 9.02], [-6.33, -12.8, 10.59], [-1.58, -11.89, 13.64], [0.0, -12.8, 15.2], [-1.58, -11.89, 16.76], [0.0, -12.8, 19.85], [-1.58, -11.89, 21.41], [0.0, -12.8, 22.97], [-1.62, -11.88, 26.03], [-0.04, -12.81, 27.58], [-1.62, -11.91, 29.17], [-1.58, -10.06, 7.46], [-3.17, -9.14, 9.02], [-1.58, -10.06, 10.59], [-3.17, -9.14, 13.64], [-1.58, -10.06, 15.2], [-3.17, -9.14, 16.76], [-1.58, -10.06, 19.85], [-3.17, -9.14, 21.41], [-1.58, -10.06, 22.97], [-3.18, -9.15, 26.04], [-1.61, -10.06, 27.61], [-3.19, -9.15, 29.18], [-3.17, -7.32, 7.46], [-4.75, -6.4, 9.02], [-3.17, -7.31, 10.59], [-4.75, -6.4, 13.64], [-3.17, -7.31, 15.2], [-4.75, -6.4, 16.76], [-3.17, -7.31, 19.85], [-4.75, -6.4, 21.41], [-3.17, -7.31, 22.97], [-4.72, -6.41, 26.01], [-3.15, -7.32, 27.6], [-4.71, -6.37, 29.16], [-4.75, -10.06, 7.46], [-0.0, -9.14, 9.02], [-4.75, -10.06, 10.59], [-6.33, -9.14, 13.64], [-4.75, -10.06, 15.2], [-6.33, -9.14, 16.76], [-4.75, -10.06, 19.85], [-6.33, -9.14, 21.41], [-4.75, -10.06, 22.97], [-0.02, -9.15, 26.04], [-4.76, -10.05, 27.61], [-0.02, -9.13, 29.18], [-6.33, -7.32, 7.46], [-1.58, -6.4, 9.02], [-6.33, -7.31, 10.59], [-1.58, -6.4, 13.64], [0.0, -7.31, 15.2], [-1.58, -6.4, 16.76], [0.0, -7.31, 19.85], [-1.58, -6.4, 21.41], [0.0, -7.31, 22.97], [-1.56, -6.41, 26.03], [-6.3, -7.31, 27.58], [-1.55, -6.4, 29.16], [-1.58, -4.57, 7.46], [-3.17, -3.66, 9.02], [-1.58, -4.57, 10.59], [-3.17, -3.66, 13.64], [-1.58, -4.57, 15.2], [-3.17, -3.66, 16.76], [-1.58, -4.57, 19.85], [-3.17, -3.66, 21.41], [-1.58, -4.57, 22.97], [-3.13, -3.67, 25.99], [-1.55, -4.57, 27.58], [-3.14, -3.64, 29.12], [-3.17, -1.83, 7.46], [-4.75, -0.92, 9.02], [-3.17, -1.83, 10.59], [-4.75, -0.91, 13.64], [-3.17, -1.83, 15.2], [-4.75, -0.91, 16.76], [-3.17, -1.83, 19.85], [-4.75, -0.91, 21.41], [-3.17, -1.83, 22.97], [-4.75, -0.93, 25.97], [-3.15, -1.83, 27.54], [-4.73, -0.91, 29.11], [-4.75, -4.57, 7.46], [-0.0, -3.66, 9.02], [-4.75, -4.57, 10.59], [-6.33, -3.66, 13.64], [-4.75, -4.57, 15.2], [-6.33, -3.66, 16.76], [-4.75, -4.57, 19.85], [-6.33, -3.66, 21.41], [-4.75, -4.57, 22.97], [-6.31, -3.67, 26.01], [-4.71, -4.57, 27.56], [-6.28, -3.64, 29.16], [-6.33, -1.83, 7.46], [-1.58, -0.92, 9.02], [-6.33, -1.83, 10.59], [-1.58, -0.91, 13.64], [0.0, -1.83, 15.2], [-1.58, -0.91, 16.76], [0.0, -1.83, 19.85], [-1.58, -0.91, 21.41], [0.0, -1.83, 22.97], [-1.58, -0.93, 25.97], [-6.32, -1.83, 27.55], [-1.58, -0.91, 29.11], [-1.58, -15.54, 7.46], [-3.17, -14.63, 9.02], [-1.58, -15.54, 10.59], [-3.17, -14.63, 13.64], [-1.58, -15.54, 15.2], [-3.17, -14.63, 16.76], [-1.58, -15.54, 19.85], [-3.17, -14.63, 21.41], [-1.58, -15.54, 22.97], [-3.2, -14.61, 25.97], [-1.63, -15.56, 27.52], [-3.22, -14.66, 29.11], [-4.75, -15.54, 7.46], [-0.0, -14.63, 9.02], [-4.75, -15.54, 10.59], [-6.33, -14.63, 13.64], [-4.75, -15.54, 15.2], [-6.33, -14.63, 16.76], [-4.75, -15.54, 19.85], [-6.33, -14.63, 21.41], [-4.75, -15.54, 22.97], [-0.03, -14.62, 25.99], [-4.77, -15.55, 27.53], [-0.04, -14.69, 29.11], [-2.15, -6.52, 43.08], [-1.56, -0.57, 42.75], [-2.04, -4.19, 42.73], [-3.55, -2.12, 42.59], [-4.07, -16.09, 42.73], [-4.24, -5.42, 42.34], [-5.66, -3.46, 42.24], [-0.07, -6.6, 41.93], [-5.68, -1.02, 41.76], [-1.34, -2.43, 41.23], [-3.4, -3.7, 40.62], [-2.66, -6.2, 40.6], [-3.39, -1.25, 40.29], [-4.83, -7.49, 40.12], [-5.21, -5.06, 39.97], [-5.6, -2.63, 39.76], [-0.69, -0.59, 39.7], [-1.43, -3.98, 39.26], [-0.65, -6.41, 39.22], [-2.68, -16.01, 38.66], [-4.71, -0.89, 38.12], [-3.95, -3.33, 38.1], [-4.69, -6.69, 37.71], [-6.12, -4.68, 37.57], [-0.17, -2.24, 37.42], [-0.56, -16.25, 37.26], [-1.99, -6.01, 37.12], [-2.72, -1.14, 36.73], [-1.96, -3.59, 36.71], [-4.01, -4.93, 36.16], [-6.01, -6.3, 35.55], [-5.24, -0.53, 35.52], [-6.0, -3.89, 35.12], [-1.06, -1.85, 35.02], [-1.46, -15.89, 34.83], [-1.9, -5.23, 34.72], [-3.3, -3.22, 34.55], [-4.04, -6.53, 34.16], [-3.27, -0.79, 34.13], [-5.33, -2.11, 33.52], [-1.04, -3.49, 33.05], [-0.27, -5.96, 32.96], [-1.06, -1.1, 32.49], [-2.42, -7.3, 32.45], [-2.72, -4.88, 32.16], [-3.18, -2.47, 32.21], [-4.54, -0.42, 31.88], [-5.27, -3.85, 31.79], [-4.59, -6.24, 31.55], [-0.33, -7.6, 31.12], [-2.15, -14.75, 43.08], [-1.56, -8.8, 42.75], [-2.04, -12.42, 42.73], [-3.55, -10.35, 42.59], [-4.07, -7.86, 42.73], [-4.24, -13.64, 42.34], [-5.66, -11.69, 42.24], [-0.07, -14.82, 41.93], [-5.68, -9.25, 41.76], [-1.34, -10.66, 41.23], [-3.4, -11.93, 40.62], [-2.66, -14.43, 40.6], [-3.39, -9.48, 40.29], [-4.83, -15.72, 40.12], [-5.21, -13.29, 39.97], [-5.6, -10.86, 39.76], [-0.69, -8.82, 39.7], [-1.43, -12.21, 39.26], [-0.65, -14.64, 39.22], [-2.68, -7.78, 38.66], [-4.71, -9.12, 38.12], [-3.95, -11.56, 38.1], [-4.69, -14.92, 37.71], [-6.12, -12.91, 37.57], [-0.17, -10.46, 37.42], [-0.56, -8.02, 37.26], [-1.99, -14.24, 37.12], [-2.72, -9.37, 36.73], [-1.96, -11.81, 36.71], [-3.99, -13.16, 36.17], [-5.98, -14.54, 35.56], [-5.24, -8.74, 35.54], [-5.97, -12.11, 35.16], [-1.04, -10.08, 35.05], [-1.49, -7.65, 34.86], [-1.86, -13.45, 34.74], [-3.26, -11.44, 34.56], [-3.97, -14.76, 34.2], [-3.27, -9.01, 34.19], [-5.29, -10.35, 33.55], [-0.94, -11.71, 33.06], [-0.18, -14.11, 33.04], [-1.05, -9.31, 32.64], [-2.36, -15.51, 32.47], [-2.59, -13.09, 32.14], [-3.1, -10.66, 32.23], [-4.56, -8.61, 32.04], [-5.09, -12.08, 31.79], [-4.47, -14.46, 31.73], [-0.24, -15.64, 31.2]], "largest_force_eV_per_A": 0.029}, "run_times": ["structure search with the learned potential PET-MAD and D3 (244 atoms): 608 s on 16 vCPUs (AMD EPYC).", "r²SCAN+rVV10 potentials and edges of a bulk crystal in our DFT code (6 atoms): 7 s on 16 vCPUs (AMD EPYC).", "HSE06 band edges of a bulk crystal in our DFT code (6 atoms): 10 s on 16 vCPUs (AMD EPYC).", "r²SCAN+rVV10 relaxation of a slab in our DFT code, 7 runs (100 to 244 atoms): 91 to 1,816 s each on 16 vCPUs (AMD EPYC, Intel Xeon).", "r²SCAN+rVV10 single point of a slab in our DFT code, 3 runs (244 atoms): 272 to 988 s each on 60 vCPUs (AMD EPYC, Intel Xeon).", "r²SCAN+rVV10 single point of a slab in our DFT code, 4 runs (100 to 144 atoms): 94 to 144 s each on 16 vCPUs (AMD EPYC)."]}